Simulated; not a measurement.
{"material": "P-43m Cu₃VSe₄(110) on Pbam Ca₂SnO₄(010)", "family": "junctions of semiconductors and insulators", "design": {"substrate": "Ca2SnO4", "film": "Cu3VSe4", "fit": 1}, "method": "One abrupt interface between two stoichiometric slabs in vacuum, at 0 K, with the film strained to the substrate. Indices are on the axes of each space group's standard setting. Each crystal was relaxed beforehand in r²SCAN+rVV10 in VASP. The learned potential PET-MAD ranked its faces and endings, and with D3 chose the arrangement, and but for magnetic metals and some other magnets set the film's thinning and inner displacements and each slab's far face, which DFT holds as they are. r²SCAN+rVV10 in our DFT code (PAW, 480 eV, dipole correction) relaxed up to 6 Å on each side of the interface, and the same atoms of each slab alone, for up to three pairs of endings. The values are those of the pair with the highest work of separation less the cost of its two cuts, which is the potential's less what the bare slabs gain in DFT. That pair's bare film is then compared, by its shape, with a table, made once beforehand, of the substrates that this library's calculations relaxed for the same cut of its face. Here the most like of them lies clearly above the lowest in a cell that tiles this one, of those with no more paired anions. So the film is also started from that lowest slab, strained to fit, and relaxed and run in the same way as the search's. It ends 0.15 J/m² lower, so the work of separation, the film's bare levels and the dipole are that film's. The field that carries the film's band edges to the interface in the joined cell is still fitted with the search's own film. Band edges are those of the unstrained bulk crystals in HSE06, plus any spin–orbit shift, lined up by the atoms' potentials in each slab's middle, and followed to the interface along any field there. The spin–orbit shifts of Ca₂SnO₄ and Cu₃VSe₄ are from r²SCAN in VASP.", "check_against_measurements": {"summary": "The valence offsets were compared with published measurements on 103 pairs, whatever face was measured, and the conduction offsets on 40, many of them derived from measured gaps. They were 0.91 and 0.93 eV off (root mean square). Half of the valence offsets were within 0.38 eV, but 19 missed by over 1 eV, and the worst by 3.9 eV. Sorted afterwards, those with a face that is said to be made neutral by a partly filled plane, or with a warning of a field, did no better than predicting no change, and those with a gap of over 6 eV were about 1.2 eV off. The work and the dipole are unchecked. About a fifth of the library was added after this comparison: most of its magnets, ordered alloys and semimetals, every crystal of over 24 atoms, and those with Pr, Nd or a noble gas.", "properties": {"valence offset": {"bar": "missed, with a mean error in a change of 0.92 eV, against a bar of 0.35 and 1.76 for predicting no change", "least_change_taken_as_resolved": "0.95 eV"}, "conduction offset": {"bar": "missed, with a mean error in a change of 0.70 eV, against a bar of 0.35 and 1.42 for predicting no change", "least_change_taken_as_resolved": "0.95 eV"}}}, "warnings": ["Nothing tests how far the two crystals would react in time, or whether this interface could be grown. Other faces, endings or oxygen contents can give very different values."], "caution": "Some of these results are doubtful; see the notes after them.", "substrate": {"formula": "Ca2SnO4", "space_group": "Pbam", "lattice_lengths_A": [5.748, 9.68, 3.268], "face": "(010)", "cells_in_the_ending": 1, "outer_planes_before_relaxing": "CaO, CaO at 1.3 Å, O at 2.6 Å", "on_the_relaxed_bare_face": "each element's outermost atom lies at a depth of 0.0 Å for O, 0.0 Å for Ca and 2.9 Å for Sn", "hse06_gap_eV": 4.47, "r2scan_rvv10_gap_without_spin_orbit_coupling_eV": 3.46, "spin_orbit_coupling_included": true, "bare_ionisation_energy_eV": 6.05, "bare_electron_affinity_eV": 1.57}, "film": {"formula": "Cu3VSe4", "space_group": "P-43m", "lattice_lengths_A": [5.546, 5.546, 5.546], "face": "(110)", "cells_in_the_ending": 1, "outer_planes_before_relaxing": "CuSe, CuVSe₂ at 2.0 Å (the cut goes through a plane of Cu₂Se₂, and leaves it partly filled, with CuSe)", "on_the_relaxed_bare_face": "each element's outermost atom lies at a depth of 0.0 Å for Se, 1.8 Å for V and 1.8 Å for Cu", "note": "The lattice lengths are the unstrained crystal's, and the bare levels the strained film's.", "hse06_gap_eV": 1.7, "r2scan_rvv10_gap_without_spin_orbit_coupling_eV": 0.99, "spin_orbit_coupling_included": true, "bare_ionisation_energy_eV": 6.63, "bare_electron_affinity_eV": 4.93}, "fit": "2 cells of Cu₃VSe₄(110) on 5 of Ca₂SnO₄(010), with [001] along [100], in 93.9 Å² and 236 atoms; the film is strained by +4.2% and +3.6% in the plane and −2.8% along its normal", "values": {"valence_offset_eV": 2.19, "conduction_offset_eV": -0.59, "work_of_separation_J_per_m2": 0.91, "shortest_distance_across_A": 1.85, "interface_dipole_eV": 2.77, "alignment": "straddling (type I), with the lower conduction edge in Cu₃VSe₄ and the higher valence edge in Cu₃VSe₄"}, "standard_errors": {}, "definitions": {"valence_offset_eV": "The film's valence edge less the substrate's.", "conduction_offset_eV": "The film's conduction edge less the substrate's.", "work_of_separation_J_per_m2": "The energy to part the interface into two relaxed slabs, with the film still strained.", "shortest_distance_across_A": "The shortest distance between an atom of the substrate and one of the film.", "interface_dipole_eV": "How far joining raises the film's levels against the substrate's, from where a common vacuum level puts them."}, "search": ["the learned potential PET-MAD, with D3's dispersion, relaxed 48 placings of 3 pairs of endings, and has a work of separation of 1.13 J/m² for this one, against its own bare slabs", "Ca₂SnO₄ ends, before relaxing and in one cell of its face, in CaO, CaO at 1.3 Å, O at 2.6 Å", "Cu₃VSe₄ ends, before relaxing and in one cell of its face, in CuSe, CuVSe₂ at 2.0 Å (the cut goes through a plane of Cu₂Se₂, and leaves it partly filled, with CuSe)"], "other_endings": ["with Ca₂SnO₄ ending in CaO, O at 1.4 Å, Sn at 1.9 Å, O at 2.3 Å, the search's own cells rank 0.11 J/m² behind in the same DFT, and that pair was taken no further", "with Ca₂SnO₄ ending in O, Sn at 0.5 Å, O at 1.0 Å, CaO at 2.3 Å, the search's own cells rank 0.30 J/m² behind in the same DFT, and that pair was taken no further"], "bonding": "shortest distance across 1.85 Å (Cu–O, the film's atom first); contacts within 1.17 times their covalent radii and 0.7 Å of both atoms' shortest: Cu–O 2.1 per nm² at 1.85–1.89 Å, Se–Ca 3.2 per nm² at 2.93–3.45 Å", "structure": {"cell_A": [[0.0, 5.748, 0.0], [-16.34, 0.0, 0.0], [0.0, 0.0, 56.0]], "symbols": "O Sn O Ca O O Ca O Sn O Ca O O Ca O Sn O Ca O O Ca O Sn O Ca O O Ca O Sn O Ca O O Ca O Sn O Ca O O Ca O Sn O Ca O O Ca O Sn O Ca O O Ca O Sn O Ca O O Ca O Sn O Ca O O Ca O Sn O Ca O O Ca O Sn O Ca O O Ca O Sn O Ca O O Ca O Sn O Ca O O Ca O Sn O Ca O O Ca O Sn O Ca O O Ca O Sn O Ca O O Ca O Sn O Ca O O Ca O Sn O Ca O O Ca O Sn O Ca O O Ca Cu Se Cu V Se Se Se Cu Cu Se Cu V Se Se Se Cu Cu Se Cu V Se Se Se Cu Cu Se Cu V Se Se Se Cu Cu Se Cu V Se Se Se Cu Cu Se Cu V Se Se Se Cu Cu Se Cu V Se Se Se Cu Cu Se Cu V Se Se Se Cu Cu Se Cu V Se Se Se Cu Cu Se Cu V Se Se Se Cu Cu Se Cu V Se Se Se Cu Cu Se Cu V Se Se Se Cu", "substrate_atoms": 140, "positions_from_the_learned_potential_A": [[-13.07, 1.08, 6.69], [-11.44, 5.71, 7.3], [-13.07, 4.42, 7.67], [-13.07, 2.47, 8.87], [-11.44, 0.8, 9.13], [-11.44, 3.65, 10.14], [-13.07, 5.34, 10.33], [-13.07, 1.57, 11.57], [-11.44, 2.87, 12.01], [-13.07, 4.18, 12.49], [-13.07, 0.4, 13.77], [-11.44, 2.09, 13.88], [-11.44, 4.96, 14.98], [-13.07, 3.28, 15.1], [-13.07, 1.31, 16.38], [-11.44, 0.0, 16.85], [-13.07, 4.44, 17.33], [-13.07, 2.47, 18.61], [-11.44, 0.79, 18.73], [-11.43, 3.66, 19.8], [-13.07, 5.34, 19.92], [-13.06, 1.59, 21.21], [-11.44, 2.89, 21.68], [-13.04, 4.19, 22.13], [-13.11, 0.45, 23.39], [-11.42, 2.18, 23.61], [-11.47, 5.12, 24.76], [-13.11, 3.48, 24.55], [-9.8, 1.08, 6.69], [-8.17, 5.71, 7.3], [-9.8, 4.42, 7.67], [-9.8, 2.47, 8.87], [-8.17, 0.8, 9.13], [-8.17, 3.65, 10.14], [-9.8, 5.34, 10.33], [-9.8, 1.57, 11.57], [-8.17, 2.87, 12.01], [-9.8, 4.18, 12.49], [-9.8, 0.4, 13.77], [-8.17, 2.09, 13.88], [-8.17, 4.96, 14.98], [-9.8, 3.28, 15.1], [-9.8, 1.31, 16.38], [-8.17, 0.0, 16.85], [-9.8, 4.44, 17.33], [-9.8, 2.47, 18.61], [-8.17, 0.79, 18.73], [-8.18, 3.67, 19.83], [-9.81, 5.35, 19.94], [-9.8, 1.59, 21.23], [-8.18, 2.92, 21.7], [-9.84, 4.21, 22.16], [-9.8, 0.47, 23.44], [-8.2, 2.18, 23.6], [-8.19, 5.04, 24.5], [-9.78, 3.57, 24.7], [-6.54, 1.08, 6.69], [-4.9, 5.71, 7.3], [-6.54, 4.42, 7.67], [-6.54, 2.47, 8.87], [-4.9, 0.8, 9.13], [-4.9, 3.65, 10.14], [-6.54, 5.34, 10.33], [-6.54, 1.57, 11.57], [-4.9, 2.87, 12.01], [-6.54, 4.18, 12.49], [-6.54, 0.4, 13.77], [-4.9, 2.09, 13.88], [-4.9, 4.96, 14.98], [-6.54, 3.28, 15.1], [-6.54, 1.31, 16.38], [-4.9, 0.0, 16.85], [-6.54, 4.44, 17.33], [-6.54, 2.47, 18.61], [-4.9, 0.79, 18.73], [-4.91, 3.65, 19.8], [-6.53, 5.35, 19.94], [-6.55, 1.59, 21.24], [-4.89, 2.88, 21.67], [-6.52, 4.2, 22.14], [-6.56, 0.49, 23.44], [-4.88, 2.15, 23.57], [-4.85, 5.04, 24.53], [-6.57, 3.54, 24.53], [-3.27, 1.08, 6.69], [-1.63, 5.71, 7.3], [-3.27, 4.42, 7.67], [-3.27, 2.47, 8.87], [-1.64, 0.8, 9.13], [-1.64, 3.65, 10.14], [-3.27, 5.34, 10.33], [-3.27, 1.57, 11.57], [-1.63, 2.87, 12.01], [-3.27, 4.18, 12.49], [-3.27, 0.4, 13.77], [-1.63, 2.09, 13.88], [-1.63, 4.96, 14.98], [-3.27, 3.28, 15.1], [-3.27, 1.31, 16.38], [-1.63, 0.0, 16.85], [-3.27, 4.44, 17.33], [-3.27, 2.47, 18.61], [-1.63, 0.79, 18.73], [-1.64, 3.66, 19.8], [-3.26, 5.34, 19.92], [-3.26, 1.58, 21.21], [-1.62, 2.9, 21.69], [-3.27, 4.18, 22.12], [-3.2, 0.43, 23.37], [-1.62, 2.15, 23.59], [-1.64, 5.0, 24.54], [-3.21, 3.48, 24.63], [-0.0, 1.08, 6.69], [-14.71, 5.71, 7.3], [-16.34, 4.42, 7.67], [-0.0, 2.47, 8.87], [-14.71, 0.8, 9.13], [-14.71, 3.65, 10.14], [-0.0, 5.34, 10.33], [-0.0, 1.57, 11.57], [-14.71, 2.87, 12.01], [0.0, 4.18, 12.49], [0.0, 0.4, 13.77], [-14.71, 2.09, 13.88], [-14.71, 4.96, 14.98], [0.0, 3.28, 15.1], [0.0, 1.31, 16.38], [-14.71, 0.0, 16.85], [0.0, 4.44, 17.33], [0.0, 2.47, 18.61], [-14.71, 0.79, 18.73], [-14.7, 3.66, 19.8], [-0.0, 5.35, 19.93], [-0.01, 1.59, 21.2], [-14.72, 2.9, 21.67], [-0.01, 4.2, 22.09], [-0.0, 0.42, 23.44], [-14.72, 2.14, 23.53], [-14.69, 4.99, 24.46], [-16.32, 3.54, 24.71], [-16.26, 0.42, 48.9], [-1.89, 1.49, 49.31], [-1.9, 2.96, 47.41], [-1.93, 0.08, 47.42], [-16.28, 4.43, 47.4], [-11.94, 4.5, 47.5], [-1.93, 1.45, 45.51], [-12.14, 0.12, 45.55], [-16.2, 0.17, 45.53], [-14.16, 1.47, 45.53], [-14.16, 2.96, 43.63], [-14.16, 0.08, 43.63], [-12.25, 4.46, 43.63], [-16.06, 4.46, 43.63], [-14.15, 1.47, 41.73], [-16.2, 0.15, 41.72], [-12.11, 0.15, 41.72], [-1.9, 1.47, 41.72], [-1.91, 2.96, 39.82], [-1.9, 0.08, 39.82], [-16.34, 4.46, 39.82], [-11.98, 4.46, 39.82], [-1.9, 1.47, 37.92], [-12.11, 0.15, 37.91], [-16.19, 0.15, 37.91], [-14.15, 1.47, 37.91], [-14.16, 2.96, 36.01], [-14.16, 0.08, 36.01], [-12.25, 4.46, 36.01], [-16.06, 4.46, 36.01], [-14.15, 1.47, 34.11], [-16.2, 0.15, 34.1], [-12.11, 0.15, 34.1], [-1.9, 1.47, 34.1], [-1.91, 2.96, 32.19], [-1.9, 0.08, 32.2], [-16.34, 4.46, 32.2], [-11.98, 4.46, 32.19], [-1.89, 1.46, 30.29], [-12.1, 0.16, 30.3], [-16.19, 0.11, 30.24], [-14.15, 1.45, 30.32], [-14.08, 3.0, 28.46], [-14.1, 0.11, 28.4], [-12.17, 4.5, 28.34], [-15.96, 4.51, 28.27], [-14.13, 1.51, 26.56], [-12.3, 5.73, 26.34], [-8.09, 0.42, 48.9], [-10.06, 1.49, 49.31], [-10.07, 2.96, 47.41], [-10.1, 0.08, 47.42], [-8.11, 4.43, 47.4], [-3.77, 4.5, 47.5], [-10.1, 1.45, 45.51], [-3.97, 0.12, 45.55], [-8.03, 0.17, 45.53], [-5.99, 1.47, 45.53], [-5.99, 2.96, 43.63], [-5.99, 0.08, 43.63], [-4.08, 4.46, 43.63], [-7.89, 4.46, 43.63], [-5.98, 1.47, 41.73], [-8.03, 0.15, 41.72], [-3.94, 0.15, 41.72], [-10.07, 1.47, 41.72], [-10.08, 2.96, 39.82], [-10.07, 0.08, 39.82], [-8.17, 4.46, 39.82], [-3.81, 4.46, 39.82], [-10.07, 1.47, 37.92], [-3.94, 0.15, 37.91], [-8.02, 0.15, 37.91], [-5.98, 1.47, 37.91], [-5.99, 2.96, 36.01], [-5.99, 0.08, 36.01], [-4.08, 4.46, 36.01], [-7.89, 4.46, 36.01], [-5.98, 1.47, 34.11], [-8.03, 0.15, 34.1], [-3.94, 0.15, 34.1], [-10.07, 1.47, 34.1], [-10.08, 2.96, 32.19], [-10.07, 0.08, 32.2], [-8.17, 4.46, 32.2], [-3.81, 4.46, 32.19], [-10.08, 1.48, 30.3], [-3.95, 0.19, 30.3], [-8.04, 0.2, 30.34], [-5.99, 1.51, 30.43], [-6.05, 3.07, 28.58], [-6.09, 0.19, 28.5], [-4.15, 4.57, 28.3], [-7.93, 4.57, 28.4], [-6.34, 1.6, 26.69], [-4.83, 5.56, 26.3]], "relaxed_positions_A": [[-13.07, 1.08, 6.69], [-11.44, 5.71, 7.3], [-13.07, 4.42, 7.67], [-13.07, 2.47, 8.87], [-11.44, 0.8, 9.13], [-11.44, 3.65, 10.14], [-13.07, 5.34, 10.33], [-13.07, 1.57, 11.57], [-11.44, 2.87, 12.01], [-13.07, 4.18, 12.49], [-13.07, 0.4, 13.77], [-11.44, 2.09, 13.88], [-11.44, 4.96, 14.98], [-13.07, 3.28, 15.1], [-13.07, 1.31, 16.38], [-11.44, 0.0, 16.85], [-13.07, 4.44, 17.33], [-13.07, 2.47, 18.61], [-11.44, 0.79, 18.73], [-11.43, 3.66, 19.8], [-13.07, 5.34, 19.92], [-13.06, 1.58, 21.21], [-11.44, 2.88, 21.68], [-13.04, 4.19, 22.13], [-13.11, 0.45, 23.4], [-11.42, 2.18, 23.6], [-11.47, 5.12, 24.77], [-13.11, 3.47, 24.56], [-9.8, 1.08, 6.69], [-8.17, 5.71, 7.3], [-9.8, 4.42, 7.67], [-9.8, 2.47, 8.87], [-8.17, 0.8, 9.13], [-8.17, 3.65, 10.14], [-9.8, 5.34, 10.33], [-9.8, 1.57, 11.57], [-8.17, 2.87, 12.01], [-9.8, 4.18, 12.49], [-9.8, 0.4, 13.77], [-8.17, 2.09, 13.88], [-8.17, 4.96, 14.98], [-9.8, 3.28, 15.1], [-9.8, 1.31, 16.38], [-8.17, 0.0, 16.85], [-9.8, 4.44, 17.33], [-9.8, 2.47, 18.61], [-8.17, 0.79, 18.73], [-8.17, 3.67, 19.83], [-9.81, 5.35, 19.93], [-9.8, 1.59, 21.23], [-8.18, 2.91, 21.7], [-9.84, 4.21, 22.16], [-9.8, 0.47, 23.44], [-8.2, 2.17, 23.59], [-8.18, 5.03, 24.5], [-9.79, 3.56, 24.68], [-6.54, 1.08, 6.69], [-4.9, 5.71, 7.3], [-6.54, 4.42, 7.67], [-6.54, 2.47, 8.87], [-4.9, 0.8, 9.13], [-4.9, 3.65, 10.14], [-6.54, 5.34, 10.33], [-6.54, 1.57, 11.57], [-4.9, 2.87, 12.01], [-6.54, 4.18, 12.49], [-6.54, 0.4, 13.77], [-4.9, 2.09, 13.88], [-4.9, 4.96, 14.98], [-6.54, 3.28, 15.1], [-6.54, 1.31, 16.38], [-4.9, 0.0, 16.85], [-6.54, 4.44, 17.33], [-6.54, 2.47, 18.61], [-4.9, 0.79, 18.73], [-4.91, 3.65, 19.81], [-6.53, 5.35, 19.93], [-6.55, 1.59, 21.24], [-4.89, 2.87, 21.67], [-6.52, 4.19, 22.15], [-6.56, 0.48, 23.44], [-4.88, 2.15, 23.57], [-4.84, 5.05, 24.55], [-6.56, 3.53, 24.55], [-3.27, 1.08, 6.69], [-1.63, 5.71, 7.3], [-3.27, 4.42, 7.67], [-3.27, 2.47, 8.87], [-1.64, 0.8, 9.13], [-1.64, 3.65, 10.14], [-3.27, 5.34, 10.33], [-3.27, 1.57, 11.57], [-1.63, 2.87, 12.01], [-3.27, 4.18, 12.49], [-3.27, 0.4, 13.77], [-1.63, 2.09, 13.88], [-1.63, 4.96, 14.98], [-3.27, 3.28, 15.1], [-3.27, 1.31, 16.38], [-1.63, 0.0, 16.85], [-3.27, 4.44, 17.33], [-3.27, 2.47, 18.61], [-1.63, 0.79, 18.73], [-1.64, 3.66, 19.8], [-3.26, 5.34, 19.91], [-3.26, 1.57, 21.21], [-1.62, 2.89, 21.69], [-3.27, 4.18, 22.12], [-3.2, 0.42, 23.37], [-1.62, 2.14, 23.59], [-1.63, 4.99, 24.54], [-3.21, 3.48, 24.63], [-0.0, 1.08, 6.69], [-14.71, 5.71, 7.3], [-16.34, 4.42, 7.67], [-0.0, 2.47, 8.87], [-14.71, 0.8, 9.13], [-14.71, 3.65, 10.14], [-0.0, 5.34, 10.33], [0.0, 1.57, 11.57], [-14.71, 2.87, 12.01], [0.0, 4.18, 12.49], [0.0, 0.4, 13.77], [-14.71, 2.09, 13.88], [-14.71, 4.96, 14.98], [0.0, 3.28, 15.1], [0.0, 1.31, 16.38], [-14.71, 0.0, 16.85], [0.0, 4.44, 17.33], [0.0, 2.47, 18.61], [-14.71, 0.79, 18.73], [-14.69, 3.66, 19.8], [-0.0, 5.35, 19.92], [-0.01, 1.58, 21.19], [-14.72, 2.9, 21.67], [-0.01, 4.2, 22.09], [0.0, 0.41, 23.43], [-14.72, 2.14, 23.53], [-14.69, 4.98, 24.45], [-16.31, 3.52, 24.71], [-16.26, 0.43, 48.91], [-1.89, 1.5, 49.32], [-1.91, 2.97, 47.42], [-1.93, 0.09, 47.43], [-16.29, 4.44, 47.41], [-11.95, 4.51, 47.51], [-1.93, 1.46, 45.52], [-12.14, 0.13, 45.56], [-16.2, 0.18, 45.54], [-14.16, 1.48, 45.54], [-14.17, 2.97, 43.64], [-14.16, 0.09, 43.64], [-12.26, 4.47, 43.64], [-16.07, 4.47, 43.64], [-14.16, 1.48, 41.74], [-16.2, 0.16, 41.73], [-12.12, 0.16, 41.73], [-1.91, 1.48, 41.73], [-1.91, 2.97, 39.83], [-1.91, 0.09, 39.83], [-16.35, 4.47, 39.83], [-11.99, 4.47, 39.83], [-1.9, 1.48, 37.93], [-12.12, 0.16, 37.92], [-16.2, 0.16, 37.92], [-14.16, 1.48, 37.92], [-14.17, 2.97, 36.02], [-14.16, 0.09, 36.02], [-12.26, 4.47, 36.02], [-16.07, 4.47, 36.02], [-14.16, 1.48, 34.12], [-16.2, 0.16, 34.11], [-12.12, 0.16, 34.11], [-1.91, 1.48, 34.11], [-1.91, 2.97, 32.2], [-1.91, 0.09, 32.2], [-16.35, 4.47, 32.21], [-11.99, 4.47, 32.2], [-1.89, 1.47, 30.3], [-12.1, 0.17, 30.31], [-16.19, 0.11, 30.26], [-14.15, 1.45, 30.33], [-14.09, 2.99, 28.46], [-14.09, 0.11, 28.41], [-12.17, 4.49, 28.36], [-15.96, 4.51, 28.28], [-14.11, 1.49, 26.56], [-12.3, 5.71, 26.37], [-8.09, 0.43, 48.91], [-10.06, 1.5, 49.32], [-10.08, 2.97, 47.42], [-10.1, 0.09, 47.43], [-8.12, 4.44, 47.41], [-3.78, 4.51, 47.51], [-10.1, 1.46, 45.52], [-3.97, 0.13, 45.56], [-8.04, 0.18, 45.54], [-5.99, 1.48, 45.54], [-6.0, 2.97, 43.64], [-5.99, 0.09, 43.64], [-4.09, 4.47, 43.64], [-7.9, 4.47, 43.64], [-5.99, 1.48, 41.74], [-8.03, 0.16, 41.73], [-3.95, 0.16, 41.73], [-10.08, 1.48, 41.73], [-10.08, 2.97, 39.83], [-10.08, 0.09, 39.83], [-8.18, 4.47, 39.83], [-3.82, 4.47, 39.83], [-10.07, 1.48, 37.93], [-3.95, 0.16, 37.92], [-8.03, 0.16, 37.92], [-5.99, 1.48, 37.92], [-6.0, 2.97, 36.02], [-5.99, 0.09, 36.02], [-4.09, 4.47, 36.02], [-7.9, 4.47, 36.02], [-5.99, 1.48, 34.12], [-8.03, 0.16, 34.11], [-3.95, 0.16, 34.11], [-10.08, 1.48, 34.11], [-10.08, 2.97, 32.2], [-10.08, 0.09, 32.2], [-8.18, 4.47, 32.21], [-3.82, 4.47, 32.2], [-10.08, 1.49, 30.31], [-3.94, 0.19, 30.29], [-8.05, 0.22, 30.37], [-5.99, 1.51, 30.44], [-6.06, 3.07, 28.58], [-6.1, 0.17, 28.52], [-4.16, 4.57, 28.29], [-7.94, 4.55, 28.46], [-6.4, 1.57, 26.71], [-4.86, 5.59, 26.31]], "largest_force_eV_per_A": 0.025}, "notes_on_the_results": {"warnings": ["In the slab of Cu₃VSe₄, the elements' potentials have shifted from the bulk's by amounts that differ by 0.25 eV, and their mean places its edges.", "Cu₃VSe₄'s bare levels, and so the dipole, are those of its partly filled plane, and may be far from a real surface's. So may the line-up, where the crystals hardly bond.", "Alone, the slab of Cu₃VSe₄ has rearranged, moving an atom of Cu by 4.1 Å. Its bare levels are that slab's, and the work is measured against it.", "The joined cell is the search's own, and wasn't started again from the lower bare film, so it may not be the lowest. A lower one would have a higher work, and could have another line-up and dipole.", "The comparison with measurements had each search's own bare slabs and joined cell, so it doesn't test a work that is found this way."]}, "run_times": ["structure search with the learned potential PET-MAD and D3 (236 atoms): 501 s on 16 vCPUs (AMD EPYC).", "r²SCAN+rVV10 potentials and edges of a bulk crystal in our DFT code, 2 runs (8 to 14 atoms): 6 to 17 s each on 16 vCPUs (Intel Xeon).", "HSE06 band edges of a bulk crystal in our DFT code, 2 runs (8 to 14 atoms): 11 to 13 s each on 16 vCPUs (AMD EPYC, Intel Xeon).", "r²SCAN+rVV10 relaxation of a slab in our DFT code, 7 runs (96 to 236 atoms): 109 to 4,200 s each on 16 vCPUs (AMD EPYC, Intel Xeon).", "r²SCAN+rVV10 single point of a slab in our DFT code, 7 runs (96 to 236 atoms): 51 to 1,154 s each on 16 vCPUs (AMD EPYC, Intel Xeon).", "r²SCAN+rVV10 relaxation of the film that starts from the table's slab in our DFT code (96 atoms): 443 s on 16 vCPUs (Intel Xeon).", "r²SCAN+rVV10 single point of the film that starts from the table's slab in our DFT code (96 atoms): 452 s on 16 vCPUs (Intel Xeon).", "HSE06 band edges of Ca₂SnO₄, at listed points and over the zone, in our DFT code (14 atoms): 14 s on 16 vCPUs (AMD EPYC).", "HSE06 band edges of Cu₃VSe₄, at listed points and over the zone, in our DFT code (8 atoms): 19 s on 16 vCPUs (AMD EPYC)."]}